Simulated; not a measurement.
{"material": "I4₁/a CaMoO₄(101) on Pnna SnWO₄(110)", "family": "junctions of semiconductors and insulators", "design": {"substrate": "SnWO4", "film": "CaMoO4", "fit": 1}, "method": "One abrupt interface between two stoichiometric slabs in vacuum, at 0 K, with the film strained to the substrate. Indices are on the axes of each space group's standard setting. Each crystal was relaxed beforehand in r²SCAN+rVV10 in VASP. The learned potential PET-MAD ranked its faces and endings, and with D3 chose the arrangement, and but for magnetic metals and some other magnets set the film's thinning and inner displacements and each slab's far face, which DFT holds as they are. r²SCAN+rVV10 in our DFT code (PAW, 480 eV, dipole correction) relaxed up to 6 Å on each side of the interface, and the same atoms of each slab alone, for up to three pairs of endings. The values are those of the pair with the highest work of separation less the cost of its two cuts, which is the potential's less what the bare slabs gain in DFT. Band edges are those of the unstrained bulk crystals in HSE06, plus any spin–orbit shift from r²SCAN in VASP, lined up by the atoms' potentials in each slab's middle, and followed to the interface along any field there.", "check_against_measurements": {"summary": "The valence offsets were compared with published measurements on 103 pairs, whatever face was measured, and the conduction offsets on 40, many of them derived from measured gaps. They were 0.91 and 0.93 eV off (root mean square). Half of the valence offsets were within 0.38 eV, but 19 missed by over 1 eV, and the worst by 3.9 eV. Sorted afterwards, those with a face that is said to be made neutral by a partly filled plane, or with a warning of a field, did no better than predicting no change, and those with a gap of over 6 eV were about 1.2 eV off. The work and the dipole are unchecked. About a fifth of the library was added after this comparison: most of its magnets, ordered alloys and semimetals, every crystal of over 24 atoms, and those with Pr, Nd or a noble gas.", "properties": {"valence offset": {"bar": "missed, with a mean error in a change of 0.92 eV, against a bar of 0.35 and 1.76 for predicting no change", "least_change_taken_as_resolved": "0.95 eV"}, "conduction offset": {"bar": "missed, with a mean error in a change of 0.70 eV, against a bar of 0.35 and 1.42 for predicting no change", "least_change_taken_as_resolved": "0.95 eV"}}}, "known_limit": "Our DFT code often warns that a k-mesh, which is shifted off Γ, lacks the crystal's symmetry. For 107 bulk crystals with that warning, the HSE06 gaps were within 0.1 eV of VASP's. Its effect on the slabs is untested.", "warnings": ["Nothing tests how far the two crystals would react in time, or whether this interface could be grown. Other faces, endings or oxygen contents can give very different values."], "caution": "Some of these results are doubtful; see the notes after them.", "substrate": {"formula": "SnWO4", "space_group": "Pnna", "lattice_lengths_A": [5.564, 11.667, 4.98], "face": "(110)", "cells_in_the_ending": 1, "outer_planes_before_relaxing": "SnO, O at 0.6 Å, WO at 1.1 Å, O₂ at 1.5 Å (the cut goes through a plane of Sn₂O₂, and leaves it partly filled, with SnO)", "on_the_relaxed_bare_face": "each element's outermost atom lies at a depth of 0.0 Å for O, 0.3 Å for Sn and 1.5 Å for W", "hse06_gap_eV": 1.78, "r2scan_rvv10_gap_without_spin_orbit_coupling_eV": 1.25, "spin_orbit_coupling_included": true, "bare_ionisation_energy_eV": 6.47, "bare_electron_affinity_eV": 4.69}, "film": {"formula": "CaMoO4", "space_group": "I4_1/a", "lattice_lengths_A": [5.209, 5.209, 11.305], "face": "(101)", "cells_in_the_ending": 1, "outer_planes_before_relaxing": "CaO, O at 0.4 Å, O at 0.8 Å, Mo at 1.2 Å", "on_the_relaxed_bare_face": "each element's outermost atom lies at a depth of 0.0 Å for O, 0.4 Å for Ca and 1.2 Å for Mo", "note": "The lattice lengths are the unstrained crystal's, and the bare levels the strained film's.", "hse06_gap_eV": 4.82, "r2scan_rvv10_gap_without_spin_orbit_coupling_eV": 3.75, "spin_orbit_coupling_included": true, "bare_ionisation_energy_eV": 7.0, "bare_electron_affinity_eV": 2.18}, "fit": "2 cells of CaMoO₄(101) on 1 of SnWO₄(110), with [010] along [001], in 64.4 Å² and 204 atoms; the film is strained by +3.9% and −4.4% in the plane and +1.1% along its normal", "values": {"valence_offset_eV": -1.05, "conduction_offset_eV": 1.99, "work_of_separation_J_per_m2": 0.77, "shortest_distance_across_A": 2.09, "interface_dipole_eV": -0.52, "alignment": "straddling (type I), with the lower conduction edge in SnWO₄ and the higher valence edge in SnWO₄"}, "standard_errors": {"work_of_separation_J_per_m2": 0.01, "valence_offset_eV": 0.57, "conduction_offset_eV": 0.57, "interface_dipole_eV": 0.53, "shortest_distance_across_A": 0.08}, "definitions": {"valence_offset_eV": "The film's valence edge less the substrate's.", "conduction_offset_eV": "The film's conduction edge less the substrate's.", "work_of_separation_J_per_m2": "The energy to part the interface into two relaxed slabs, with the film still strained.", "shortest_distance_across_A": "The shortest distance between an atom of the substrate and one of the film.", "interface_dipole_eV": "How far joining raises the film's levels against the substrate's, from where a common vacuum level puts them.", "standard_errors": "Rough allowances for tied endings, a field in a slab, charge in r²SCAN's bands or a semimetal's gap on the k-mesh. They aren't statistical, and leave out the method's own error."}, "search": ["the learned potential PET-MAD, with D3's dispersion, relaxed 96 placings of 3 pairs of endings, and has a work of separation of 0.75 J/m² for this one", "SnWO₄ ends, before relaxing and in one cell of its face, in SnO, O at 0.6 Å, WO at 1.1 Å, O₂ at 1.5 Å (the cut goes through a plane of Sn₂O₂, and leaves it partly filled, with SnO)", "CaMoO₄ ends, before relaxing and in one cell of its face, in CaO, O at 0.4 Å, O at 0.8 Å, Mo at 1.2 Å"], "other_endings": ["in the same DFT with SnWO₄ ending in Sn, O at 0.4 Å, O at 0.9 Å, O at 1.3 Å (the cut goes through a plane of Sn₂O₂, and leaves it partly filled, with Sn), which ranks 0.02 J/m² behind: valence offset −2.19 eV, conduction offset +0.85 eV, dipole −1.59 eV and work of separation 0.76 J/m², with a bare ionisation energy of 6.39 eV for SnWO₄ and O–Sn nearest across (its joined cell's furthest atom, of O, moved 1.51 Å; less sure, for a rearranged joined cell)", "in the same DFT with SnWO₄ ending in O, W at 1.0 Å, O at 1.5 Å, O at 1.9 Å (the cut goes through a plane of Sn₂O₂, and leaves it partly filled, with O), which ranks 0.33 J/m² behind: valence offset −1.80 eV, conduction offset +1.24 eV, dipole −1.98 eV and work of separation 0.41 J/m², with a bare ionisation energy of 7.18 eV for SnWO₄ and O–W nearest across (its joined cell's furthest atom, of O, moved 0.84 Å)", "another pair of endings ties with the first, in this ranking or in the potential's alone, so its values could have come first"], "bonding": "shortest distance across 2.09 Å (O–Sn, the film's atom first); contacts within 1.17 times their covalent radii and 0.7 Å of both atoms' shortest: O–Sn 1.6 per nm² at 2.09 Å, Ca–O 4.7 per nm² at 2.39–2.47 Å", "structure": {"cell_A": [[4.98, 0.0, 0.0], [0.0, 12.926, 0.0], [0.0, 0.0, 56.0]], "symbols": "O Sn O W O O O O W O O Sn Sn O O W O O O O W O O Sn Sn O O W O O O O W O O Sn Sn O O W O O O O W O O Sn Sn O O W O O O O W O O Sn Sn O O W O O O O W O O Sn Sn O O W O O O O W O O Sn Sn O O W O O O O W O O Sn Sn O O W O O O O W O Sn O Ca O O O Mo O O Mo O O O Ca Ca O O O Mo O O Mo O O O Ca Ca O O O Mo O O Mo O O O Ca Ca O O O Mo O O Mo O O O Ca Ca O O O Mo O O Mo O O O Ca Ca O O O Mo O O Mo O O O Ca Ca O O O Mo O O Mo O O O Ca Ca O O O Mo O O Mo O O O Ca", "substrate_atoms": 108, "positions_from_the_learned_potential_A": [[4.63, 11.83, 6.78], [1.37, 10.03, 7.38], [4.54, 6.39, 7.78], [3.83, 12.74, 8.05], [1.85, 7.84, 7.81], [3.27, 1.35, 7.48], [1.91, 4.91, 8.21], [2.41, 11.7, 8.61], [1.03, 6.47, 8.63], [0.02, 0.12, 9.38], [0.46, 10.37, 9.33], [3.87, 8.92, 9.91], [1.39, 3.18, 9.24], [0.46, 7.53, 10.12], [0.18, 4.87, 10.17], [1.28, 11.81, 10.46], [2.71, 6.11, 10.45], [2.17, 0.42, 10.75], [2.92, 3.37, 10.83], [2.51, 10.71, 11.25], [3.77, 5.01, 11.32], [0.06, 11.78, 11.76], [4.51, 9.22, 11.95], [1.17, 7.69, 12.21], [3.56, 1.48, 12.07], [4.53, 6.3, 12.49], [4.95, 3.7, 12.61], [3.73, 10.63, 12.97], [2.49, 4.75, 13.04], [2.98, 12.31, 13.4], [2.0, 2.06, 13.45], [2.49, 9.62, 13.8], [1.24, 3.74, 13.87], [0.0, 10.62, 14.28], [0.49, 8.04, 14.44], [3.88, 6.59, 14.68], [1.39, 0.12, 14.68], [0.49, 5.13, 14.91], [0.0, 2.55, 15.07], [1.24, 9.43, 15.48], [2.49, 3.56, 15.55], [2.0, 11.11, 15.91], [2.98, 0.86, 15.96], [2.49, 8.42, 16.32], [3.73, 2.54, 16.38], [4.98, 9.42, 16.8], [4.49, 6.85, 16.96], [1.1, 5.39, 17.19], [3.59, 11.85, 17.19], [4.49, 3.93, 17.42], [4.98, 1.35, 17.58], [3.73, 8.24, 17.99], [2.49, 2.36, 18.06], [2.98, 9.92, 18.42], [2.0, 12.59, 18.47], [2.49, 7.22, 18.83], [1.24, 1.34, 18.89], [0.0, 8.23, 19.31], [0.49, 5.65, 19.47], [3.88, 4.19, 19.7], [1.39, 10.65, 19.7], [0.49, 2.73, 19.93], [0.0, 0.15, 20.09], [1.24, 7.04, 20.51], [2.49, 1.16, 20.57], [2.0, 8.72, 20.93], [2.98, 11.39, 20.98], [2.49, 6.02, 21.34], [3.73, 0.15, 21.4], [4.98, 7.03, 21.82], [4.49, 4.45, 21.98], [1.1, 2.99, 22.21], [3.59, 9.46, 22.21], [4.49, 1.53, 22.44], [4.98, 11.88, 22.6], [3.73, 5.84, 23.02], [2.49, 12.89, 23.08], [2.98, 7.52, 23.44], [2.0, 10.19, 23.49], [2.49, 4.83, 23.85], [1.24, 11.88, 23.91], [0.01, 5.81, 24.3], [0.52, 3.2, 24.46], [3.88, 1.8, 24.7], [1.36, 8.2, 24.71], [0.5, 0.35, 24.99], [4.76, 10.68, 24.93], [1.26, 4.56, 25.54], [2.34, 11.71, 25.68], [1.99, 6.26, 25.97], [2.68, 9.07, 26.23], [2.4, 3.54, 26.45], [3.71, 10.69, 26.37], [4.89, 4.6, 26.72], [4.43, 1.98, 27.09], [1.07, 0.51, 27.16], [3.73, 6.72, 27.14], [4.54, 11.96, 27.34], [0.08, 9.35, 27.19], [3.77, 3.34, 28.2], [2.58, 10.63, 28.33], [2.99, 5.1, 28.42], [2.41, 7.73, 28.6], [2.66, 2.48, 29.21], [1.45, 9.25, 28.37], [0.18, 3.6, 29.3], [1.25, 5.74, 29.57], [0.62, 9.28, 29.89], [3.4, 4.1, 48.79], [4.51, 8.71, 49.22], [2.88, 6.38, 48.8], [0.34, 5.35, 48.28], [3.5, 7.85, 48.06], [2.12, 8.94, 47.7], [2.23, 3.91, 46.9], [1.01, 5.18, 46.67], [4.35, 7.49, 46.53], [1.82, 6.59, 45.94], [4.7, 4.62, 45.6], [1.03, 8.91, 45.53], [3.53, 6.28, 44.33], [2.28, 4.18, 44.22], [2.75, 8.66, 43.89], [0.26, 7.73, 43.5], [1.05, 3.59, 43.11], [4.78, 4.8, 42.8], [2.3, 6.2, 42.26], [1.06, 7.42, 41.94], [1.85, 3.27, 41.56], [1.85, 8.81, 41.17], [4.79, 6.87, 40.81], [3.54, 4.75, 40.73], [3.55, 8.53, 39.54], [2.29, 6.41, 39.47], [0.26, 4.46, 39.11], [2.75, 3.54, 38.72], [1.05, 5.85, 38.33], [4.78, 7.07, 38.01], [2.3, 8.46, 37.48], [3.55, 3.22, 37.16], [1.85, 5.54, 36.77], [4.34, 4.62, 36.39], [4.81, 9.1, 36.03], [3.57, 7.0, 35.96], [1.08, 4.32, 34.75], [2.36, 8.66, 34.7], [0.33, 6.66, 34.32], [2.83, 5.75, 33.91], [1.11, 8.09, 33.59], [2.37, 2.94, 33.25], [4.89, 4.32, 32.49], [3.59, 5.49, 32.33], [1.91, 7.76, 32.05], [4.31, 6.9, 31.58], [2.37, 4.83, 31.12], [1.24, 2.6, 31.23], [0.91, 10.56, 48.79], [2.02, 2.25, 49.22], [0.39, 12.84, 48.8], [2.83, 11.81, 48.28], [1.01, 1.39, 48.06], [4.61, 2.48, 47.7], [4.72, 10.37, 46.9], [3.5, 11.65, 46.67], [1.86, 1.03, 46.53], [4.31, 0.13, 45.94], [2.21, 11.08, 45.6], [3.52, 2.44, 45.53], [1.04, 12.75, 44.33], [4.77, 10.64, 44.22], [0.26, 2.2, 43.89], [2.75, 1.27, 43.5], [3.54, 10.05, 43.11], [2.29, 11.27, 42.8], [4.79, 12.66, 42.26], [3.55, 0.96, 41.94], [4.34, 9.73, 41.56], [4.34, 2.35, 41.17], [2.3, 0.41, 40.81], [1.05, 11.21, 40.73], [1.06, 2.06, 39.54], [4.78, 12.87, 39.47], [2.75, 10.92, 39.11], [0.26, 10.0, 38.72], [3.54, 12.31, 38.33], [2.29, 0.61, 38.01], [4.79, 2.0, 37.48], [1.06, 9.69, 37.16], [4.34, 12.0, 36.77], [1.85, 11.08, 36.39], [2.31, 2.65, 36.04], [1.05, 0.54, 35.93], [3.56, 10.83, 34.73], [4.82, 2.26, 34.68], [2.8, 0.25, 34.34], [0.3, 12.27, 33.95], [3.57, 1.66, 33.57], [4.85, 9.33, 33.3], [2.35, 10.71, 32.6], [1.09, 11.98, 32.37], [4.38, 1.41, 32.04], [1.86, 0.45, 31.63], [4.87, 11.38, 31.27], [3.7, 9.31, 31.36]], "relaxed_positions_A": [[4.63, 11.83, 6.78], [1.37, 10.03, 7.38], [4.54, 6.39, 7.78], [3.83, 12.74, 8.05], [1.85, 7.84, 7.81], [3.27, 1.35, 7.48], [1.91, 4.91, 8.21], [2.41, 11.7, 8.61], [1.03, 6.47, 8.63], [0.02, 0.12, 9.38], [0.46, 10.37, 9.33], [3.87, 8.92, 9.91], [1.39, 3.18, 9.24], [0.46, 7.53, 10.12], [0.18, 4.87, 10.17], [1.28, 11.81, 10.46], [2.71, 6.11, 10.45], [2.17, 0.42, 10.75], [2.92, 3.37, 10.83], [2.51, 10.71, 11.25], [3.77, 5.01, 11.32], [0.06, 11.78, 11.76], [4.51, 9.22, 11.95], [1.17, 7.69, 12.21], [3.56, 1.48, 12.07], [4.53, 6.3, 12.49], [4.95, 3.7, 12.61], [3.73, 10.63, 12.97], [2.49, 4.75, 13.04], [2.98, 12.31, 13.4], [2.0, 2.06, 13.45], [2.49, 9.62, 13.8], [1.24, 3.74, 13.87], [0.0, 10.62, 14.28], [0.49, 8.04, 14.44], [3.88, 6.59, 14.68], [1.39, 0.12, 14.68], [0.49, 5.13, 14.91], [0.0, 2.55, 15.07], [1.24, 9.43, 15.48], [2.49, 3.56, 15.55], [2.0, 11.11, 15.91], [2.98, 0.86, 15.96], [2.49, 8.42, 16.32], [3.73, 2.54, 16.38], [4.98, 9.42, 16.8], [4.49, 6.85, 16.96], [1.1, 5.39, 17.19], [3.59, 11.85, 17.19], [4.49, 3.93, 17.42], [4.98, 1.35, 17.58], [3.73, 8.24, 17.99], [2.49, 2.36, 18.06], [2.98, 9.92, 18.42], [2.0, 12.59, 18.47], [2.49, 7.22, 18.83], [1.24, 1.34, 18.89], [0.0, 8.23, 19.31], [0.49, 5.65, 19.47], [3.88, 4.19, 19.7], [1.39, 10.65, 19.7], [0.49, 2.73, 19.93], [0.0, 0.15, 20.09], [1.24, 7.04, 20.51], [2.49, 1.16, 20.57], [2.0, 8.72, 20.93], [2.98, 11.39, 20.98], [2.49, 6.02, 21.34], [3.73, 0.15, 21.4], [4.98, 7.03, 21.82], [4.49, 4.45, 21.98], [1.1, 2.99, 22.21], [3.59, 9.46, 22.21], [4.49, 1.53, 22.44], [4.98, 11.88, 22.6], [3.73, 5.84, 23.02], [2.49, 12.89, 23.08], [2.98, 7.52, 23.44], [2.0, 10.19, 23.49], [2.49, 4.83, 23.85], [1.24, 11.88, 23.91], [0.0, 5.82, 24.3], [0.5, 3.22, 24.44], [3.88, 1.81, 24.72], [1.35, 8.19, 24.72], [0.51, 0.36, 24.98], [4.73, 10.69, 24.92], [1.27, 4.57, 25.52], [2.31, 11.68, 25.68], [1.99, 6.28, 25.96], [2.61, 9.08, 26.3], [2.42, 3.56, 26.43], [3.71, 10.7, 26.39], [4.91, 4.62, 26.72], [4.46, 2.02, 27.04], [1.06, 0.54, 27.15], [3.74, 6.72, 27.13], [4.49, 12.03, 27.32], [0.06, 9.39, 27.18], [3.77, 3.36, 28.18], [2.61, 10.63, 28.37], [3.0, 5.12, 28.39], [2.45, 7.7, 28.61], [2.65, 2.47, 29.16], [1.49, 9.24, 28.31], [0.16, 3.6, 29.3], [1.28, 5.81, 29.6], [0.64, 9.24, 29.82], [3.42, 4.06, 48.7], [4.52, 8.67, 49.13], [2.9, 6.34, 48.71], [0.36, 5.31, 48.19], [3.51, 7.81, 47.97], [2.14, 8.9, 47.61], [2.25, 3.87, 46.81], [1.03, 5.14, 46.58], [4.37, 7.45, 46.44], [1.83, 6.55, 45.85], [4.72, 4.58, 45.51], [1.05, 8.87, 45.44], [3.55, 6.24, 44.24], [2.3, 4.14, 44.14], [2.77, 8.62, 43.8], [0.28, 7.69, 43.41], [1.07, 3.55, 43.02], [4.8, 4.76, 42.71], [2.31, 6.16, 42.17], [1.07, 7.38, 41.85], [1.87, 3.23, 41.47], [1.87, 8.77, 41.08], [4.81, 6.83, 40.72], [3.55, 4.71, 40.64], [3.57, 8.49, 39.45], [2.31, 6.37, 39.38], [0.28, 4.42, 39.02], [2.77, 3.5, 38.63], [1.07, 5.81, 38.24], [4.8, 7.03, 37.93], [2.31, 8.42, 37.39], [3.56, 3.18, 37.07], [1.87, 5.5, 36.69], [4.36, 4.58, 36.3], [4.83, 9.06, 35.94], [3.59, 6.97, 35.88], [1.1, 4.29, 34.69], [2.37, 8.64, 34.59], [0.33, 6.64, 34.22], [2.84, 5.75, 33.85], [1.13, 8.06, 33.48], [2.39, 2.94, 33.18], [4.91, 4.31, 32.44], [3.61, 5.49, 32.28], [1.93, 7.72, 31.94], [4.34, 6.89, 31.52], [2.4, 4.82, 31.07], [1.25, 2.6, 31.19], [0.93, 10.52, 48.7], [2.04, 2.21, 49.13], [0.41, 12.8, 48.71], [2.85, 11.77, 48.19], [1.02, 1.35, 47.97], [4.63, 2.44, 47.61], [4.74, 10.34, 46.81], [3.52, 11.61, 46.58], [1.88, 0.99, 46.44], [4.32, 0.09, 45.85], [2.23, 11.04, 45.51], [3.54, 2.4, 45.44], [1.06, 12.71, 44.24], [4.79, 10.6, 44.14], [0.28, 2.16, 43.8], [2.77, 1.23, 43.41], [3.56, 10.01, 43.02], [2.31, 11.23, 42.71], [4.8, 12.62, 42.17], [3.56, 0.92, 41.85], [4.36, 9.7, 41.47], [4.36, 2.31, 41.08], [2.32, 0.37, 40.72], [1.06, 11.17, 40.64], [1.08, 2.02, 39.45], [4.8, 12.83, 39.38], [2.77, 10.88, 39.02], [0.28, 9.96, 38.63], [3.56, 12.27, 38.24], [2.31, 0.57, 37.93], [4.8, 1.96, 37.39], [1.07, 9.65, 37.07], [4.36, 11.96, 36.69], [1.87, 11.04, 36.3], [2.32, 2.61, 35.95], [1.07, 0.5, 35.86], [3.59, 10.79, 34.65], [4.83, 2.23, 34.61], [2.81, 0.22, 34.26], [0.31, 12.22, 33.87], [3.59, 1.64, 33.49], [4.88, 9.31, 33.19], [2.39, 10.7, 32.51], [1.13, 11.97, 32.29], [4.41, 1.39, 31.97], [1.91, 0.47, 31.61], [4.93, 11.38, 31.16], [3.72, 9.32, 31.26]], "largest_force_eV_per_A": 0.069}, "notes_on_the_results": {"warnings": ["SnWO₄'s bare levels, and so the dipole, are those of its partly filled plane, and may be far from a real surface's. So may the line-up, where the crystals hardly bond.", "The joined cell has rearranged, moving an atom of O in SnWO₄ by 1.6 Å, and another search could end elsewhere.", "Alone, the slab of SnWO₄ has rearranged, moving an atom of O by 1.3 Å, much as in the joined cell. Its bare levels are that slab's, and the work is measured against it."]}, "run_times": ["structure search with the learned potential PET-MAD and D3 (204 atoms): 1,106 s on 16 vCPUs (AMD EPYC).", "r²SCAN+rVV10 potentials and edges of a bulk crystal in our DFT code, 2 runs (12 to 24 atoms): 6 to 9 s each on 16 vCPUs (AMD EPYC).", "HSE06 band edges of a bulk crystal in our DFT code (24 atoms): 11 s on 60 vCPUs (AMD EPYC).", "HSE06 band edges of a bulk crystal in our DFT code (12 atoms): 10 s on 16 vCPUs (AMD EPYC).", "r²SCAN+rVV10 relaxation of a slab in our DFT code, 7 runs (96 to 204 atoms): 163 to 2,184 s each on 16 vCPUs (Intel Xeon).", "r²SCAN+rVV10 single point of a slab in our DFT code, 7 runs (96 to 204 atoms): 77 to 509 s each on 16 vCPUs (Intel Xeon)."]}